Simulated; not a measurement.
{"material": "amorphous Ge₂₀Si₁₉S₄₀.₉Te₂₀.₁", "family": "chalcogenide glasses", "design": {"Ge": 20, "As": 0, "Sb": 0, "Si": 19, "Ga": 0, "chalcogens": {"S": 67, "Te": 33}}, "nominal_atomic_percent": {"Ge": 20, "Si": 19, "S": 40.87, "Te": 20.13}, "method": "One small cell of this glass, which a learned potential quenched from the melt. r²SCAN-D3 in the DFT code relaxed the atoms without spin, in a cell whose volume the potential had set, and HSE06 was run on the result. A gap lies between a cell's highest filled and lowest empty levels at Γ. The gap without tail states leaves about four orbitals per hundred atoms out of each band. The formation energy is from the elements' crystals, with no correction. The quench is many orders of magnitude faster than any real melt's, and the glass has no hydrogen or pores, so a deposited film may be denser or lighter. This composition may crystallise or unmix when it is really melted. In tests r²SCAN-D3 lowered the potential's resting cells by 20 to 75 meV/atom, so the potential's structures are approximate.", "check_against_measurements": "None of these values has been checked against measurements.", "atoms_in_the_cell": {"Ge": 16, "S": 32, "Si": 15, "Te": 16}, "shows_crystalline_order": false, "formation_energy_ev_per_atom": -0.305, "r2scan_gap_ev": 0.77, "r2scan_gap_without_tail_states_ev": 1.783, "hse06_gap_ev": 1.169, "hse06_gap_without_tail_states_ev": 2.246, "relaxation": {"converged": true, "steps": 26, "energy_change_ev": -1.962, "largest_force_left_ev_per_angstrom": 0.036}, "structure_from_the_learned_potential": {"cubic_cell_side_angstrom": 13.568, "positions_angstrom": {"Ge": [[13.471, 1.164, 0.247], [9.797, 4.852, 2.291], [12.627, 3.563, 0.669], [10.129, 11.223, 4.855], [9.602, 8.211, 4.168], [5.143, 8.39, 2.348], [3.09, 1.95, 1.896], [13.139, 6.645, 2.406], [3.17, 5.327, 5.944], [10.907, 0.058, 4.84], [5.764, 11.292, 10.121], [3.489, 10.294, 10.72], [7.481, 0.595, 6.588], [13.328, 2.64, 8.789], [10.701, 12.666, 8.546], [6.718, 5.95, 4.258]], "S": [[1.646, 12.513, 7.787], [7.843, 1.196, 8.834], [7.493, 4.823, 7.79], [12.888, 0.385, 5.902], [1.967, 0.431, 3.12], [3.857, 11.418, 4.147], [1.844, 2.087, 9.828], [2.935, 3.958, 2.903], [4.202, 12.242, 0.812], [11.419, 11.443, 0.538], [6.793, 6.917, 10.123], [9.122, 8.038, 7.731], [11.126, 5.097, 7.171], [5.949, 3.51, 10.726], [11.326, 0.625, 2.666], [1.978, 11.765, 11.647], [4.679, 1.996, 7.714], [8.846, 6.011, 4.857], [12.142, 10.956, 7.739], [5.964, 3.894, 4.835], [3.497, 9.126, 12.719], [2.353, 9.252, 8.976], [9.974, 5.728, 10.352], [5.326, 1.863, 2.012], [12.404, 7.658, 8.68], [1.503, 6.94, 5.646], [11.685, 8.012, 5.277], [0.406, 10.894, 4.795], [2.904, 7.739, 2.494], [1.342, 10.909, 1.51], [13.24, 4.589, 10.125], [9.187, 0.122, 13.45]], "Si": [[2.94, 3.072, 8.364], [2.812, 12.159, 2.42], [10.716, 12.585, 12.418], [11.754, 5.673, 9.132], [5.926, 1.753, 9.455], [2.397, 10.265, 5.228], [6.0, 5.112, 9.309], [13.51, 12.034, 6.567], [2.778, 10.728, 7.51], [10.124, 12.797, 1.595], [5.067, 3.795, 2.894], [11.037, 7.247, 7.102], [2.732, 10.967, 13.454], [8.487, 6.373, 8.93], [2.881, 8.095, 4.562]], "Te": [[12.482, 0.498, 11.418], [1.38, 3.3, 6.423], [3.53, 5.551, 8.788], [5.214, 11.361, 7.533], [12.324, 4.14, 3.275], [8.614, 11.651, 7.004], [0.328, 5.713, 0.015], [9.559, 2.049, 5.751], [2.301, 1.978, 13.05], [6.244, 5.745, 1.663], [5.414, 8.064, 5.207], [9.793, 11.152, 10.611], [10.224, 3.829, 13.403], [5.134, 0.107, 11.14], [10.574, 7.427, 1.669], [8.32, 11.78, 3.014]]}}, "structure_relaxed_by_dft": {"cubic_cell_side_angstrom": 13.568, "positions_angstrom": {"Ge": [[0.139, 0.578, 0.288], [9.823, 4.895, 2.312], [12.961, 3.049, 1.554], [9.83, 11.28, 4.541], [9.409, 8.189, 4.321], [4.934, 9.006, 2.677], [3.168, 1.891, 1.711], [12.942, 6.676, 2.87], [3.298, 5.218, 6.12], [10.665, 0.105, 4.527], [5.854, 11.236, 9.968], [3.464, 10.485, 10.503], [8.357, 0.643, 7.181], [13.408, 2.552, 8.694], [11.05, 12.65, 8.594], [6.687, 5.908, 4.171]], "S": [[1.583, 12.827, 7.311], [8.165, 1.419, 9.228], [7.393, 4.837, 7.94], [12.728, 0.461, 5.445], [2.315, 0.343, 3.142], [3.95, 11.07, 3.899], [1.851, 1.797, 9.782], [2.972, 3.907, 2.757], [4.327, 12.063, 0.707], [11.082, 11.557, 0.536], [6.735, 6.906, 10.341], [9.019, 7.97, 7.838], [11.0, 5.063, 7.299], [6.076, 3.498, 10.977], [10.759, 0.926, 2.398], [1.988, 11.934, 11.518], [4.994, 2.027, 7.894], [8.778, 5.891, 4.828], [12.156, 10.991, 7.38], [5.948, 3.86, 4.669], [3.453, 9.155, 12.419], [2.242, 9.524, 8.81], [9.902, 5.668, 10.475], [5.426, 1.921, 1.748], [12.368, 7.587, 8.811], [1.549, 6.716, 5.745], [11.507, 8.016, 5.396], [0.45, 10.863, 4.549], [2.936, 7.784, 2.594], [1.36, 10.935, 1.31], [13.242, 4.457, 10.085], [8.89, 0.189, 13.126]], "Si": [[3.074, 2.821, 8.453], [2.897, 12.069, 2.256], [10.576, 12.652, 12.314], [11.7, 5.596, 9.248], [6.073, 1.726, 9.74], [2.364, 10.222, 5.204], [5.994, 5.069, 9.525], [13.446, 12.166, 6.204], [2.744, 11.004, 7.377], [9.668, 12.953, 1.367], [5.102, 3.781, 2.705], [10.98, 7.221, 7.242], [2.733, 10.974, 13.222], [8.415, 6.358, 9.097], [2.794, 7.999, 4.681]], "Te": [[12.367, 0.697, 11.556], [1.68, 3.053, 6.402], [3.503, 5.33, 9.015], [5.14, 11.684, 7.404], [12.072, 4.241, 3.857], [8.677, 11.69, 6.965], [0.081, 5.458, 0.401], [9.389, 2.204, 5.537], [2.239, 1.935, 12.925], [6.277, 5.755, 1.61], [5.379, 7.983, 5.332], [10.073, 11.039, 10.499], [11.236, 4.212, 13.433], [5.223, 0.024, 11.238], [10.511, 7.515, 1.86], [7.886, 12.0, 2.832]]}}, "run_times": ["a learned potential's quench at 0.5 K/ps in LAMMPS, 4 melts to a run, 4 runs (399 to 401 atoms): 6,663 to 7,949 s each on 4 vCPUs (AMD EPYC).", "a learned potential's quench of 6 small cells in LAMMPS (80 atoms): 302 s on 4 vCPUs (AMD EPYC).", "r²SCAN-D3 relaxation, 6 runs (79 to 81 atoms): 95 to 273 s each on 16 vCPUs (AMD EPYC).", "r²SCAN-D3 single point, 6 runs (79 to 81 atoms): 10 to 16 s each on 16 vCPUs (AMD EPYC, Intel Xeon).", "HSE06 single point, 6 runs (79 to 81 atoms): 24 to 46 s each on 16 vCPUs (AMD EPYC, Intel Xeon)."]}